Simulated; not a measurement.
{"property": "structure and energy of a dislocation's core", "host": "AlP", "host_structure": "zinc-blende", "dislocation": "Lomer edge dislocation", "burgers_vector": "1/2⟨110⟩, 3.87 Å long", "line": "⟨110⟩", "glide_plane": "{001}", "form": "Al core: another bonding, which relaxed from the start '6/8 ring'; P core: another bonding, which relaxed from the start '6/8 ring', split or spread over 7 Å (rings as seen along the line)", "series": "The Lomer edge dislocation by host and by form, and the dislocations of AlP.", "cell": "A periodic cell of 280 atoms, 7.7 Å long along the line, has two straight dislocations of opposite sign. Each lies 14 Å from the nearest other, and the cell was strained to cancel its mean stress, except along the line. The two cores are chemically unlike, and can carry opposite charges, which shifts each one's electrostatic potential.", "method": "Plane-wave PAW DFT, at 0 K, with no vibrations or spin–orbit coupling. Every run has a cutoff of 330 eV (the middle of its fade, and below the program's default for many elements) and Gaussian smearing of 0.01 eV. r²SCAN relaxed the structures, at its own lattice. The values in HSE06 and a dielectric-dependent r²SCAN hybrid (13.6% exact exchange, which is 1/ε∞ in r²SCAN) are single points on those. Each supercell's energy follows the DFT code's search for lower electronic states, magnetic ones included. Forces are under 0.005 eV/Å on a 1×1×2 k-mesh that is shifted by a quarter step. The final energies and bands are on Γ-centred meshes, of 1×1×6 in r²SCAN, and 1×1×4 in HSE06 and the dielectric-dependent r²SCAN hybrid.", "search": "Classical potentials, fitted to other crystals of this sort or to this one, relaxed 2848 starts from elasticity, some after heating. DFT relaxed 3 of their low or well-known forms. The learned potential PET-MAD then relaxed 320 random leaps from the lowest, and DFT relaxed 3 of its other forms. Only neutral, stoichiometric cells of this period were tried.", "definition": "Energies are for each Å of one dislocation, as the mean of the two. The excess is over the same atoms in the perfect crystal, and depends on this cell. The core's energy is that less the array's anisotropic elastic energy, such that a lone dipole of width d along x has 2 E_core + 2 K ln(d/b). So it depends on the choice of b as the core's radius. The excess volume is the cell's over the crystal's for the same atoms, at the crystal's length along the line. It includes the change that would cancel the relaxation's leftover stress, by linear elasticity. Forms are compared by the core's energy, with r²SCAN's elastic energies in every method.", "known_errors": "This kind of calculation missed its check against measurements. Only 4 of 11 HSE06 level depths were within a factor of 1.5 (median error 61%), and those of partials in CdTe, ZnSe and GaN, which charge each other in these cells, were 680–850% too deep. r²SCAN matched 9 of 11 imaged forms, no better than guessing, missing AlN's edge and GaN's mixed core. Two spacings in CdTe were 1% and 11% too wide. Energies and bond lengths are unchecked. For the lowest forms of 12 partials and Lomer dislocations, a cell with 1.8 times the atoms changed the core's energy by 0.005 eV/Å (2%) on average, and the array's HSE06 gap by 0.05 eV (5%). Split and metallic cores can change several times as much. In 19 random cases, twice as many leaps from another seed found a lower form twice, by up to 0.015 eV/Å (4%), and once missed the first search's, by 0.07 eV/Å (12%). In 58 tests of r²SCAN, PBEsol and RPBE on small cells, these settings gave forces within 0.5% of those at 600 eV with the default cores.", "doubts": ["Some of these results are doubtful; see the notes after them."], "excess_energy_eV_per_ang": {"r²SCAN": 1.616, "HSE06": 1.594, "dielectric-dependent r²SCAN hybrid": 1.66}, "in_r²SCAN": {"core_energy_eV_per_ang": 0.825, "elastic_energy_eV_per_ang": 0.79, "prefactor_K_eV_per_ang": 0.559, "excess_volume_ang3_per_ang": 2.3, "crystal": {"lattice_ang": {"a": 5.478}, "stiffness_GPa": {"C11": 137, "C12": 67, "C44": 67}}}, "forms": {"energy_over_r²SCAN's_lowest_form_eV_per_ang": {"5/7 ring (rings as seen along the line)": {"r²SCAN": 0.0, "HSE06": 0.0, "dielectric-dependent r²SCAN hybrid": 0.0}, "Al core: another bonding, which relaxed from the start '6/8 ring'; P core: another bonding, which relaxed from the start '6/8 ring', split or spread over 7 Å (rings as seen along the line)": {"r²SCAN": 0.437, "HSE06": 0.438, "dielectric-dependent r²SCAN hybrid": 0.453}}, "agreement": "No method puts another form more than 0.005 eV/Å below r²SCAN's lowest.", "caution": "Some of these results are doubtful; see the notes after them.", "notes_on_the_results": {"caution": ["The forms' two cores ended from 19 to 24 Å apart along x. The elastic term makes up for that only roughly: one 60° core of Si differed by 0.06 eV/Å (18%) between 17 and 21 Å."]}}, "Kohn_Sham_levels": {"about": "In eV above the perfect crystal's valence edge, as the potential at the atoms farthest from the cores places it, and at the mesh's k-points. Each lowest_empty_level includes any fall that r²SCAN finds on a mesh with 3×3 points across the line, which catches valleys away from Γ. They include the shifts from the array's strain. Where has_gap is false, bands overlap or are partly filled. bands has up to four filled and four empty ones that reach into the gap (in a magnetic cell each is one spin's), each as its lowest and highest level, its filling, and at its end nearest mid-gap its shares within 2.3 bonds of the Al core and the P core (where an even spread gives 0.14).", "r²SCAN": {"crystal's_gap": 1.92, "highest_filled_level": 0.79, "lowest_empty_level": 1.19, "has_gap": true}, "HSE06": {"crystal's_gap": 2.28, "highest_filled_level": 0.85, "lowest_empty_level": 1.56, "has_gap": true, "bands": [[0.19, 0.28, 1.0, 0.41, 0.01], [0.29, 0.42, 1.0, 0.65, 0.03], [0.56, 0.57, 1.0, 0.77, 0.01], [0.72, 0.85, 1.0, 0.86, 0.01], [1.56, 1.83, 0.0, 0.01, 0.83], [1.98, 2.35, 0.0, 0.02, 0.72], [2.13, 2.39, 0.0, 0.76, 0.03]]}, "dielectric-dependent r²SCAN hybrid": {"crystal's_gap": 2.58, "highest_filled_level": 0.87, "lowest_empty_level": 1.79, "has_gap": true}}, "notes_on_the_results": {"doubts": ["A core is split or spread over 7 Å, so its parts lie nearer to the other dislocation than its middle does, and its energy depends on this cell more than a compact one's.", "So whatever happens over about 5 Å from a core may owe more to the cell than to a lone dislocation."]}, "run_times": ["r²SCAN relaxations of a clean dipole's atoms and cell, in the DFT code, 5 runs (280 atoms): 396 to 2,010 s each on 16 vCPUs (AMD EPYC).", "r²SCAN band edges of a clean dipole, in the DFT code, 2 runs (280 atoms): 43 to 47 s each on 16 vCPUs (AMD EPYC).", "r²SCAN band edges of a clean dipole, in the DFT code (280 atoms): 19 s on one H200.", "r²SCAN single point of a clean dipole, with a search for lower electronic states, in the DFT code (280 atoms): 207 s on 16 vCPUs (AMD EPYC).", "HSE06 single point of a clean dipole, with a search for lower electronic states, in the DFT code (280 atoms): 25 s on one H200.", "dielectric-dependent r²SCAN hybrid single point of a clean dipole, with a search for lower electronic states, in the DFT code (280 atoms): 47 s on one H200.", "a search for other forms of the cores, with the learned potential PET-MAD, 2 runs (280 atoms): 589 to 665 s each on 16 vCPUs (AMD EPYC).", "r²SCAN single point of the perfect supercell, with a search for lower electronic states, in the DFT code (280 atoms): 132 s on 16 vCPUs (AMD EPYC).", "HSE06 single point of the perfect supercell, with a search for lower electronic states, in the DFT code (280 atoms): 20 s on one H200.", "dielectric-dependent r²SCAN hybrid single point of the perfect supercell, with a search for lower electronic states, in the DFT code (280 atoms): 31 s on one H200."]}